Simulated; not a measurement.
{"formula": "BaTa4O11", "space_group": "R32", "property": "elastic stiffness", "method": {"name": "r²SCAN, from the stresses under strains of about 1% with the atoms relaxed, at 0 K", "program": "dft", "known_error": "In our tests of r²SCAN on semiconductors and insulators without moments, the bulk modulus was typically 6% from the measured one (167 crystals), and the shear modulus 4%, mostly too high (57)."}, "notes": ["The constants are the independent ones, in Voigt's notation, with x along a and y in the plane of a and b.", "The first three moduli are a polycrystal's, as Hill's means of Reuss's and Voigt's bounds, and they give the sound speeds and the Debye temperature. The hydrostatic bulk modulus is a single crystal's, in the limit of zero pressure. The minimum conductivity is Cahill's estimate of what vibrations alone would carry in the same solid fully disordered, at high temperature, and isn't the crystal's.", "An elastically stable crystal can still have unstable vibrations.", "The values leave out spin–orbit coupling.", "The remaining notes are on the crystal's structure and ground state.", "In a wide-gap oxide of Ti, V, Nb, Ta, Mo or W, the gap in r²SCAN is typically 0 to 15% below the measured edge of absorption, by our tests.", "With spin–orbit coupling a gap in r²SCAN is usually too narrow, so it needn't be nearer the real one than the gap without."], "caution": "Some of these results are doubtful; see the notes after them.", "structure": {"cell": {"a": 6.284, "c": 36.979}, "sites": [["Ba", "6c", 0, 0, 0.0771], ["Ta", "6c", 0, 0, 0.2493], ["Ta", "9d", 0.6266, 0, 0], ["Ta", "9e", 0.3565, 0, 0.5], ["O", "6c", 0, 0, 0.1556], ["O", "6c", 0, 0, 0.3431], ["O", "9d", 0.2467, 0, 0], ["O", "9e", 0.7564, 0, 0.5], ["O", "18f", 0.034, 0.7648, 0.2816], ["O", "18f", 0.043, 0.2718, 0.7819]], "relaxed_in": "r²SCAN", "starting_structure": "a guess, made by putting other elements into another crystal's structure, and relaxing or resizing it with learned potentials"}, "values": {"bulk_modulus_GPa": 189, "shear_modulus_GPa": 40.0, "young_modulus_GPa": 112, "poisson_ratio": 0.4, "elastically_stable": true, "elastic_constants_GPa": {"C11": 233, "C12": 224, "C13": 106, "C33": 365, "C44": 106, "C14": -5.5}, "density_g_per_cm3": 8.17, "hydrostatic_bulk_modulus_GPa": 189, "bulk_modulus_bounds_GPa": [189, 189], "shear_modulus_bounds_GPa": [10.3, 69.8], "universal_anisotropy_index": 29, "bulk_over_shear_modulus": 4.72, "young_moduli_along_x_y_z_GPa": [17.1, 17.1, 317], "linear_compressibilities_along_x_y_z_per_TPa": [1.8, 1.8, 1.7], "longitudinal_sound_speed_km_per_s": 5.45, "transverse_sound_speed_km_per_s": 2.21, "mean_sound_speed_km_per_s": 2.51, "debye_temperature_K": 316, "minimum_lattice_thermal_conductivity_W_per_m_K": 0.98}, "ground_state": {"method": "r²SCAN", "program": "dft", "energy_above_hull_meV_per_atom": 2, "magnetic_order": "none"}, "notes_on_the_results": {"notes": ["The crystal is so anisotropic that its polycrystal's shear modulus, and what follows from that, is only a rough guide."]}, "run_times": {"this_property": ["r²SCAN relaxation in a fixed cell for the elastic constants, 5 runs (32 atoms, 49 k-points): from 13 s (2 steps) to 66 s (7 steps) on 16 vCPUs (AMD EPYC), summing to 3.7 min."]}}